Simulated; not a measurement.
{"series": "The 180° wall on (010), with the tetragonal pattern reversed and the polar layers in register, which is locally Pbca, moving so that the threefold oxygens pass through the cations' plane, into the next tetrahedron along c, with a vacancy of O, with a charge of +2, at (0.25, 0.25, 0.25) of the non-polar parent's cell, in a supercell of 168 sites", "what_changes": "the crystal", "about": "These values are gathered from the members' own records, and the series may have further members that aren't given here. A pair of members is compared in the methods that have both. The methods disagree on it if two put it in opposite orders, each by more than any stated margin, and it's otherwise too close to tell if one is within that margin. Signs are counted likewise. A percentage is null where the mean size is within the margin. Agreement between methods doesn't show that they're right.", "quantities": [{"quantity": "the defect's binding energy to the wall, in eV", "methods_and_checks": ["Plane-wave PAW DFT at 0 K in the DFT code. The structures are r²SCAN+rVV10's, and the other methods are single points on those, scaled to their own lattices. No measured binding energy was found. In cells of 1.5 to 2.25 times the area, those of 54 cases in wurtzites changed on average by 7% of their mean size (one more took another form), three in PbTiO₃ by 27% and nine in HfO₂ by 23%."], "members": [{"member": "HfO₂", "r²SCAN+rVV10": -0.004, "r²SCAN": -0.003, "PBEsol": -0.003, "LDA": -0.005, "HSE06": -0.002}, {"member": "Hf₀.₅Zr₀.₅O₂ (ordered, in planes that alternate along c)", "r²SCAN+rVV10": -0.002, "r²SCAN": 0.0, "PBEsol": -0.001, "LDA": -0.002, "HSE06": 0.002}, {"member": "ZrO₂", "r²SCAN+rVV10": -0.002, "r²SCAN": 0.0, "PBEsol": -0.001, "LDA": -0.002, "HSE06": 0.001}], "agreement": {"margin": 0.02, "all methods": {"on_each_member's_sign": {"agree": 0, "disagree": 0, "too_close_to_tell": 3}, "on_each_pair's_order": {"agree": 0, "disagree": 0, "too_close_to_tell": 3}}, "r²SCAN against r²SCAN+rVV10": {"on_each_member's_sign": {"agree": 0, "disagree": 0, "too_close_to_tell": 3}, "on_each_pair's_order": {"agree": 0, "disagree": 0, "too_close_to_tell": 3}, "mean_difference": 0.00167, "mean_absolute_difference_as_percent_of_the_mean_size": null, "mean_absolute_difference_in_changes_between_members_as_percent_of_their_mean_size": null}, "PBEsol against r²SCAN+rVV10": {"on_each_member's_sign": {"agree": 0, "disagree": 0, "too_close_to_tell": 3}, "on_each_pair's_order": {"agree": 0, "disagree": 0, "too_close_to_tell": 3}, "mean_difference": 0.001, "mean_absolute_difference_as_percent_of_the_mean_size": null, "mean_absolute_difference_in_changes_between_members_as_percent_of_their_mean_size": null}, "LDA against r²SCAN+rVV10": {"on_each_member's_sign": {"agree": 0, "disagree": 0, "too_close_to_tell": 3}, "on_each_pair's_order": {"agree": 0, "disagree": 0, "too_close_to_tell": 3}, "mean_difference": -0.000333, "mean_absolute_difference_as_percent_of_the_mean_size": null, "mean_absolute_difference_in_changes_between_members_as_percent_of_their_mean_size": null}, "HSE06 against r²SCAN+rVV10": {"on_each_member's_sign": {"agree": 0, "disagree": 0, "too_close_to_tell": 3}, "on_each_pair's_order": {"agree": 0, "disagree": 0, "too_close_to_tell": 3}, "mean_difference": 0.003, "mean_absolute_difference_as_percent_of_the_mean_size": null, "mean_absolute_difference_in_changes_between_members_as_percent_of_their_mean_size": null}}}, {"quantity": "the barrier of the step through the defect, as the mean of its two directions, less the clean wall's, in eV", "methods_and_checks": ["Plane-wave PAW DFT at 0 K in the DFT code. The structures are r²SCAN+rVV10's, and the other methods are single points on those, scaled to their own lattices. These barriers are for a periodic cell, and none has been checked against a measurement. In AlN eight defects' effects on one changed by 100% of their mean size, on average, in a cell of twice the area."], "members": [{"member": "HfO₂", "r²SCAN+rVV10": 0.491, "r²SCAN": 0.506, "PBEsol": 0.428, "LDA": 0.405, "HSE06": 0.513}, {"member": "Hf₀.₅Zr₀.₅O₂ (ordered, in planes that alternate along c)", "r²SCAN+rVV10": 0.491, "r²SCAN": 0.504, "PBEsol": 0.429, "LDA": 0.411, "HSE06": 0.514}, {"member": "ZrO₂", "r²SCAN+rVV10": 0.475, "r²SCAN": 0.488, "PBEsol": 0.421, "LDA": 0.414, "HSE06": 0.505}], "agreement": {"margin": 0.02, "all methods": {"on_each_member's_sign": {"agree": 3, "disagree": 0}, "on_each_pair's_order": {"agree": 0, "disagree": 0, "too_close_to_tell": 3}}, "r²SCAN against r²SCAN+rVV10": {"on_each_member's_sign": {"agree": 3, "disagree": 0}, "on_each_pair's_order": {"agree": 0, "disagree": 0, "too_close_to_tell": 3}, "mean_difference": 0.0137, "mean_absolute_difference_as_percent_of_the_mean_size": 2.8, "mean_absolute_difference_in_changes_between_members_as_percent_of_their_mean_size": null}, "PBEsol against r²SCAN+rVV10": {"on_each_member's_sign": {"agree": 3, "disagree": 0}, "on_each_pair's_order": {"agree": 0, "disagree": 0, "too_close_to_tell": 3}, "mean_difference": -0.0597, "mean_absolute_difference_as_percent_of_the_mean_size": 12.3, "mean_absolute_difference_in_changes_between_members_as_percent_of_their_mean_size": null}, "LDA against r²SCAN+rVV10": {"on_each_member's_sign": {"agree": 3, "disagree": 0}, "on_each_pair's_order": {"agree": 0, "disagree": 0, "too_close_to_tell": 3}, "mean_difference": -0.0757, "mean_absolute_difference_as_percent_of_the_mean_size": 15.6, "mean_absolute_difference_in_changes_between_members_as_percent_of_their_mean_size": null}, "HSE06 against r²SCAN+rVV10": {"on_each_member's_sign": {"agree": 3, "disagree": 0}, "on_each_pair's_order": {"agree": 0, "disagree": 0, "too_close_to_tell": 3}, "mean_difference": 0.025, "mean_absolute_difference_as_percent_of_the_mean_size": 5.1, "mean_absolute_difference_in_changes_between_members_as_percent_of_their_mean_size": null}}}, {"quantity": "the highest climb to pass the defect, in the harder direction, less the clean wall's barrier, in eV", "methods_and_checks": ["Plane-wave PAW DFT at 0 K in the DFT code. The structures are r²SCAN+rVV10's, and the other methods are single points on those, scaled to their own lattices. These barriers are for a periodic cell, and none has been checked against a measurement. In AlN eight defects' effects on one changed by 100% of their mean size, on average, in a cell of twice the area."], "members": [{"member": "HfO₂", "r²SCAN+rVV10": 0.57, "r²SCAN": 0.585, "PBEsol": 0.512, "LDA": 0.5, "HSE06": 0.602}, {"member": "Hf₀.₅Zr₀.₅O₂ (ordered, in planes that alternate along c)", "r²SCAN+rVV10": 0.568, "r²SCAN": 0.58, "PBEsol": 0.512, "LDA": 0.506, "HSE06": 0.602}, {"member": "ZrO₂", "r²SCAN+rVV10": 0.594, "r²SCAN": 0.605, "PBEsol": 0.544, "LDA": 0.567, "HSE06": 0.633}], "agreement": {"margin": 0.02, "all methods": {"on_each_member's_sign": {"agree": 3, "disagree": 0}, "on_each_pair's_order": {"agree": 1, "disagree": 0, "too_close_to_tell": 2}}, "r²SCAN against r²SCAN+rVV10": {"on_each_member's_sign": {"agree": 3, "disagree": 0}, "on_each_pair's_order": {"agree": 1, "disagree": 0, "too_close_to_tell": 2}, "mean_difference": 0.0127, "mean_absolute_difference_as_percent_of_the_mean_size": 2.2, "mean_absolute_difference_in_changes_between_members_as_percent_of_their_mean_size": null}, "PBEsol against r²SCAN+rVV10": {"on_each_member's_sign": {"agree": 3, "disagree": 0}, "on_each_pair's_order": {"agree": 2, "disagree": 0, "too_close_to_tell": 1}, "mean_difference": -0.0547, "mean_absolute_difference_as_percent_of_the_mean_size": 9.5, "mean_absolute_difference_in_changes_between_members_as_percent_of_their_mean_size": null}, "LDA against r²SCAN+rVV10": {"on_each_member's_sign": {"agree": 3, "disagree": 0}, "on_each_pair's_order": {"agree": 2, "disagree": 0, "too_close_to_tell": 1}, "mean_difference": -0.053, "mean_absolute_difference_as_percent_of_the_mean_size": 9.2, "mean_absolute_difference_in_changes_between_members_as_percent_of_their_mean_size": null}, "HSE06 against r²SCAN+rVV10": {"on_each_member's_sign": {"agree": 3, "disagree": 0}, "on_each_pair's_order": {"agree": 2, "disagree": 0, "too_close_to_tell": 1}, "mean_difference": 0.035, "mean_absolute_difference_as_percent_of_the_mean_size": 6.1, "mean_absolute_difference_in_changes_between_members_as_percent_of_their_mean_size": null}}}]}